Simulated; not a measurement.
{"formula": "Ti5Mn4", "space_group": "P-3m1", "property": "Bader charges", "method": {"name": "r²SCAN, with Bader's analysis of the density", "program": "our DFT code", "known_error": "In our tests on over 100 crystals, our DFT code's and VASP's mean charges of an element differed by 0.01 e in the median, and by about 0.3 e at most, in perchlorates, where our DFT code's match a calculation with all the electrons."}, "notes": ["Sites are numbered by element in the order of the structure's list, and are given only where an element's atoms differ by 0.05 e or more.", "A Bader charge is not an oxidation state: in a salt it's usually smaller, and in an alloy it also counts how the atoms share the space.", "Our own script averages the atoms' charges, and gives any maximum of the density on a bond between two like atoms of a non-metal or metalloid to those atoms.", "Electrons between the atoms, as in an electride, count as an atom's unless the density has a maximum there.", "The remaining notes are on the crystal's structure and ground state.", "r²SCAN can give a metal moments that are too large, or that the real one lacks, and can choose the wrong order.", "r²SCAN's large moments on Mn made several metals' volumes over 5% too large in our tests."], "caution": "The crystal's structure or ground state is in some doubt; see the notes after the results.", "values": {"mean_charges_e": {"Ti": 0.92, "Mn": -1.15}, "charges_of_unlike_sites_e": {"Ti1": 1.1, "Ti2": 1.01, "Ti3": 0.74, "Mn1": -1.02, "Mn2": -1.28}, "mean_basin_volumes_Å3": {"Ti": 11.9, "Mn": 18.4}}, "structure": {"cell": {"a": 4.372, "c": 8.039}, "sites": [["Ti", "1a", 0, 0, 0], ["Ti", "2d", "1/3", "2/3", 0.1986], ["Ti", "2d", "1/3", "2/3", 0.5639], ["Mn", "2c", 0, 0, 0.3286], ["Mn", "2d", "1/3", "2/3", 0.8825]], "relaxed_in": "r²SCAN", "starting_structure": "a guess, made by putting other elements into another crystal's structure, and relaxing or resizing it with learned potentials"}, "ground_state": {"method": "r²SCAN", "program": "our DFT code", "energy_above_hull_meV_per_atom": 10, "magnetic_order": "ferrimagnetic", "kind_of_order_is_decided_in_this_method": false}, "notes_on_the_results": {"notes": ["The remaining notes are on the crystal's structure and ground state.", "The magnetic order is undecided, since the lowest states are too close to rank with confidence."]}, "run_times": {"this_property": ["Our DFT code, r²SCAN single point with Bader charges (9 atoms, 726 k-points, spin-polarised): 24 s on 16 vCPUs (AMD EPYC)."]}}